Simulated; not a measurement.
{"formula": "Ti6Mn5Rh", "space_group": "Immm", "property": "magnetocrystalline anisotropy and orbital moments", "method": {"name": "r²SCAN with spin–orbit coupling, in the projected form, by second variation, summed by tetrahedra, without the spins' canting", "program": "dft", "known_error": "On 20 ferromagnetic metals in our tests, given their measured structures and orders, it had the measured easy direction for 16 and the anisotropy constant within a factor of two for 10, but another order can reverse its sign. r²SCAN has no unique form for spins that can tilt. On 60 random magnets with small cells, in the DFT code but with smearing, older PAW data and coarser k-meshes, the spin–orbit part in its multicollinear form, which we trust less, differed from the projected form's by a median of 21%, and had the other sign for 6."}, "notes": ["The anisotropy is for 0 K, and includes the dipolar energy. We haven't tested the orbital moments against measurements.", "An element's sites are numbered as they come in the structure.", "The remaining notes are on the crystal's structure and ground state.", "r²SCAN can give a metal moments that are too large, or that the real one lacks, and can choose the wrong order."], "caution": "Some of these results are doubtful; see the notes after them.", "values": {"anisotropy_constant_MJ_per_m3": 0.02, "anisotropy_energy_meV_per_magnetic_atom": 0.0042, "easy_axis": "b", "hard_axis": "c", "direction_is_clear_of_the_k_point_error": false, "spin_magnetisation_T": 0.23, "orbital_moments_μB": {"spins along b": {"Ti1": -0.01, "Ti2": -0.011, "Mn1": 0.011, "Mn2": 0.012, "Mn3": 0.014, "Rh": 0.012}, "spins along a": {"Ti1": -0.011, "Ti2": -0.011, "Mn1": 0.015, "Mn2": 0.012, "Mn3": 0.012, "Rh": 0.013}}}, "structure": {"cell": {"a": 4.275, "b": 6.047, "c": 12.751}, "sites": [["Ti", "4g", 0, 0.2449, 0], ["Ti", "8l", 0, 0.2526, 0.3309], ["Mn", "2b", 0, 0.5, 0.5], ["Mn", "4i", 0, 0, 0.1655], ["Mn", "4j", 0.5, 0, 0.331], ["Rh", "2c", 0.5, 0.5, 0]], "relaxed_in": "r²SCAN", "starting_structure": "a guess, made by putting other elements into another crystal's structure, and relaxing or resizing it with learned potentials"}, "ground_state": {"method": "r²SCAN", "program": "dft", "energy_above_hull_meV_per_atom": 6, "magnetic_order": "ferrimagnetic"}, "notes_on_the_results": {"notes": ["Spin–orbit coupling is added to the collinear state by second variation. In r²SCAN the spin moments within atomic spheres are Ti1 −0.66, Ti2 −0.68, Mn1 1.80, Mn2 1.86, Mn3 1.67, Rh 0.10 μB. The magnetic atoms are taken to be those of Mn1, Mn2 and Mn3.", "The easiest direction comes out as b. Spins along a cost 0.0042 meV per magnetic atom more, and along c, the hardest, 0.0199. The barrier between the first two is K = 0.0202 MJ/m³, to within about 0.0144 from the k-points and how they are summed. K is too near its error, so which direction is easier isn't settled.", "In meV per magnetic atom, the energy along a less that along b is made of +0.0061 from spin–orbit coupling in second variation with smearing, −0.0003 from removing the smearing and −0.0017 from the dipolar fields between the atoms (without a sample's shape). Half the change in each element's spin–orbit energy is Ti −0.0007, Mn −0.0047, Rh +0.0111. That splits what two elements cause together equally between them, and would add up to the first part if second order were exact.", "Orbital moments are means over a site's atoms, projected on orthogonalised (Löwdin) atomic orbitals, in second variation, and positive where parallel to the atom's spin.", "The anisotropy field 2|K|/M would be 0.220 T and the hardness 0.69, but no field, magnetic hardness or energy product is given as a value, since K's sign isn't settled.", "The dipolar part is summed over the spin density of the run without spin–orbit coupling. It leaves out each atom's field on itself, taking an atom to be all the points that lie nearest to it. With touching spheres as the atoms, it would be −0.0018 meV per magnetic atom, in place of −0.0017.", "In its projected form, r²SCAN sees the spin density only along the direction that is being tested, so a tilt of the spins away from that direction has no exchange field. Symmetry lets the spins cant when they lie along some of these directions. The projected form leaves out the energy of that canting, which can exceed the whole anisotropy, and reverse its sign.", "The finest k-mesh has 1,944 points. The directions' energies are summed on it by tetrahedra, which have no smearing but converge more slowly with the k-mesh. The density, the spin and orbital moments and the elements' shares have a Gaussian smearing of 0.1 eV. The PAW data and the cutoff, of 528 eV, are the defaults of the DFT code."]}, "run_times": {"this_property": ["r²SCAN single point (12 atoms, 243 k-points, spin-polarised): 60 s on 4 vCPUs (Intel Xeon).", "NumPy and SciPy, dipolar sum over the spin density: 10 s on 4 vCPUs (Intel Xeon).", "r²SCAN single point with force-theorem magnetic anisotropy, continued from the converged state (12 atoms, 243 k-points, 1,944-point k-mesh for the non-self-consistent bands, spin-polarised): 9.1 min on 4 vCPUs (Intel Xeon).", "Together these used 41 vCPU-minutes."]}}